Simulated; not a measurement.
{"subject": "a clean grain boundary", "material": "HfN (rock salt)", "boundary": "Σ3 (55-1)/(117)[1-10] asymmetric tilt boundary", "method": "Plane-wave PAW DFT in our DFT code, at 0 K, without vibrations or spin–orbit coupling. The cell is a periodic bicrystal of 84 atoms, with two equivalent boundaries about 14 Å apart. r²SCAN relaxed its atoms (to 0.01 eV/Å, from a shaken start in place of the program's test for saddles) and its third vector, with the other two held at r²SCAN's bulk lattice. The boundary's energy is the bicrystal's excess over the perfect crystal, on the same k-points in the plane. The work of separation is the energy to part one boundary into two faces in the same repeat, so it has no plastic work and no larger reconstruction. The faces are as the cut leaves them, and may keep part of the boundary. r²SCAN relaxed the faces on a coarser mesh, and their energy is on the bicrystal's. The values in PBEsol and RPBE are single points on r²SCAN's structures, scaled evenly to each method's own bulk volume. The bicrystal's mesh has 96 k-points, a Gaussian smearing of 0.15 eV is extrapolated to none, and the smooth cutoff's middle is 510 eV in r²SCAN, 480 eV in PBEsol and 480 eV in RPBE. The search for lower electronic states was on for these energies.", "search": "Potentials only proposed the structures. 671 trials, many with annealing, varied the grains' slide and the boundary's number of atoms, in repeats of up to 2 coincidence cells, at the crystal's own composition. Most ran on the learned potential NEP89, and the learned potential PET-MAD ranked the best. The first two searches, which were independent, ended on the same energy. r²SCAN relaxed 4 candidates, and this is the lowest that ended soundly, or the simplest within 0.003 J/m² plus 0.7% of it. The cut is the weakest that the potential found among 67 flat and wavy ones, with the two weakest compared in r²SCAN.", "lab_check": "Our energies of conducting compounds' boundaries have no lab check, as we found no usable measurement.", "our_tests": "These are of samples from all our crystals. Of 62 boundaries searched again, about three times as long and from other seeds, 4 fell by 3 to 5% in energy and no other by over 1%. In 30, grains 1.7 times as thick changed the energy by 1.3% on average (at most 6.5%), and the excess volume by 0.03 Å (10% of its mean). Relaxing 13 again, with no symmetry and the program's own tolerances and test for saddles, left 12 within 0.5%, while one grain of the other transformed. On six, VASP's r²SCAN was within 3% of our DFT code's in the work of separation, and in the energy within 4%, or 0.003 J/m² for a twin of 0.02.", "doubts": ["Its work of separation is an upper bound, as a larger repeat or a further search may find a weaker cut.", "Some of these results are doubtful; see the notes after them."], "geometry": {"disorientation_deg": 60.0, "lower_grain's_directions": {"x": "[1-10]", "y": "[-1 -1 -10]"}, "r²SCAN_lattice_constants_A": [4.525, 4.525, 4.525], "in_series": ["the misorientation of the (111) twin, on other planes through [1-10], at 43.3° (the plane's inclination to (111))"]}, "boundary_energy_J_m2": {"r²SCAN": 1.079, "PBEsol": 1.515, "RPBE": 0.965}, "work_of_separation_J_m2": {"r²SCAN": 3.71, "PBEsol": 3.93, "RPBE": 2.91}, "agreement": "The methods agree on the sign of the boundary's energy, and span 51% of r²SCAN's value. The methods agree on the sign of the work of separation, and span 27% of r²SCAN's value.", "r²SCAN_plain_faces": {"about": "r²SCAN relaxed the perfect crystal's slab, 14 Å thick or more and in its smallest repeat, at the flat cut on this plane that the potential found weakest. Where the grains' planes differ, it's the mean of their two slabs. The work to those faces is the work of that cleaving less the boundary's energy.", "work_of_cleaving_the_perfect_crystal_J_m2": 4.51, "work_of_separation_to_those_faces_J_m2": 3.44}, "r²SCAN_form": {"about": "A bond joins unlike atoms within 2.83 Å, so any between like atoms go uncounted. An atom is disturbed if its nearest shells, of twelve or more atoms, lie, as a root mean square, over a tenth of the shortest bond from their places in either grain. A hole's radius is the distance from its middle to the nearest nucleus. Counts are for one boundary.", "excess_volume_A3_per_A2": 0.66, "repeat_in_coincidence_cells": 1, "repeat's_area_A2": 36.6, "the_boundary's_plane_is": "no mirror or glide plane", "disturbed_atoms_per_nm2": 52.0, "net_bonds_missing_per_nm2": 16.4, "bonds_cut_in_separation_per_nm2": 19.1, "shortest_distances_A": {"bicrystal": {"Hf–Hf": 3.06, "Hf–N": 2.1, "N–N": 2.79}, "bulk": {"Hf–Hf": 3.2, "Hf–N": 2.26, "N–N": 3.2}}, "roomiest_hole's_radius_A": {"bicrystal": 2.18, "bulk": 1.96}}, "r²SCAN_sites": {"about": "The 12 most disturbed of the boundary's unlike sites, and then the bulk's.", "columns": ["element", "height_over_the_boundary_A", "in_each_repeat", "bonds", "shortest_bond_A", "mean_bond_A", "voronoi_volume_A3", "bader_charge_e"], "rows": [["Hf", 0.17, 1, 4, 2.1, 2.25, 15.8, 1.63], ["N", 0.65, 1, 4, 2.1, 2.15, 14.2, -1.84], ["Hf", -0.38, 1, 6, 2.28, 2.31, 12.6, 1.78], ["Hf", 1.42, 1, 5, 2.27, 2.32, 14.6, 1.49], ["Hf", -2.22, 1, 5, 2.23, 2.3, 13.9, 1.5], ["N", -0.17, 1, 6, 2.18, 2.27, 11.6, -1.94], ["N", -0.02, 1, 6, 2.17, 2.28, 11.7, -1.96], ["N", -2.79, 1, 4, 2.1, 2.16, 14.9, -1.8], ["Hf", 0.27, 1, 5, 2.14, 2.23, 13.5, 2.04], ["N", 3.24, 1, 5, 2.19, 2.22, 13.2, -1.91], ["N", 1.86, 1, 6, 2.2, 2.28, 11.7, -1.95], ["Hf", 3.39, 1, 5, 2.25, 2.27, 13.7, 1.62], ["Hf", "bulk", null, 6, 2.26, 2.26, 11.6, 2.02], ["N", "bulk", null, 6, 2.26, 2.26, 11.6, -2.02]]}, "r²SCAN_other_forms": [{"repeat_in_coincidence_cells": 1, "boundary_energy_J_m2": 1.14, "excess_volume_A3_per_A2": 0.62}, {"repeat_in_coincidence_cells": 1, "boundary_energy_J_m2": 1.156, "excess_volume_A3_per_A2": 0.62}], "r²SCAN_structure": {"about": "The relaxed bicrystal, in Cartesian Å. One boundary lies at z = 13.97, and the other at about 0.", "cell": [[3.2, 0.0, 0.0], [1.6, 11.426, 0.0], [0.0, -1.038, 27.942]], "atoms": ["N 1.60 7.87 0.03", "Hf 1.60 10.18 0.24", "N 3.20 5.44 1.24", "Hf 3.20 7.65 1.50", "N 3.20 9.86 1.88", "Hf 1.60 0.74 2.07", "N 1.60 2.93 2.65", "Hf 1.60 5.03 2.72", "N 1.60 7.40 3.09", "Hf 1.60 9.71 3.41", "N 3.20 0.49 3.76", "Hf 3.20 2.66 4.03", "N 3.20 4.92 4.36", "Hf 3.20 7.18 4.70", "N 3.20 9.42 4.97", "Hf 1.60 0.23 5.34", "N 1.60 2.47 5.67", "Hf 1.60 4.71 5.99", "N 1.60 6.94 6.27", "Hf 1.60 9.18 6.57", "N 3.20 0.00 6.91", "Hf 3.20 2.24 7.26", "N 3.20 4.48 7.56", "Hf 3.20 6.72 7.84", "N 3.20 8.96 8.16", "Hf 1.60 -0.23 8.49", "N 1.60 2.00 8.86", "Hf 1.60 4.25 9.13", "N 1.60 6.50 9.47", "Hf 1.60 8.76 9.79", "N 1.60 10.94 10.07", "Hf 3.20 1.72 10.42", "N 3.20 4.03 10.74", "Hf 3.20 6.40 11.11", "N 3.20 8.50 11.18", "Hf 3.20 10.68 11.76", "N 1.60 1.57 11.95", "Hf 1.60 3.77 12.33", "N 1.60 5.99 12.59", "Hf 3.20 1.25 13.59", "N 3.20 3.56 13.80", "N 1.60 -0.40 13.95", "Hf 3.20 5.96 14.14", "Hf 1.60 9.39 14.24", "N 3.20 8.01 14.62", "Hf 1.60 3.33 15.39", "N 3.20 1.66 15.83", "Hf 1.60 0.10 16.07", "N 1.60 9.95 16.39", "Hf 3.20 8.33 16.78", "N 1.60 6.89 17.21", "Hf 3.20 5.32 17.36", "N 1.60 3.73 17.69", "Hf 3.20 2.18 17.96", "N 1.60 0.60 18.31", "Hf 1.60 10.44 18.69", "N 3.20 8.87 18.99", "Hf 1.60 7.33 19.37", "N 3.20 5.75 19.60", "Hf 1.60 4.19 19.91", "N 3.20 2.60 20.17", "Hf 1.60 1.04 20.56", "N 3.20 -0.52 20.89", "Hf 3.20 9.35 21.21", "N 1.60 7.78 21.61", "Hf 3.20 6.20 21.86", "N 1.60 4.63 22.17", "Hf 3.20 3.06 22.40", "N 1.60 1.52 22.78", "Hf 3.20 -0.05 23.09", "N 3.20 9.79 23.46", "Hf 1.60 8.20 23.81", "N 3.20 6.66 24.08", "Hf 1.60 5.06 24.41", "N 3.20 3.49 24.56", "Hf 1.60 2.06 24.99", "N 3.20 0.43 25.38", "Hf 3.20 10.29 25.70", "N 1.60 8.73 25.94", "Hf 3.20 7.06 26.38", "N 1.60 2.38 27.15", "Hf 3.20 1.00 27.53", "Hf 1.60 4.43 27.63", "N 1.60 -0.64 27.82"]}, "notes_on_the_results": {"doubts": ["On average its cut runs about 2 Å to one side of the boundary's plane, so one face may keep most or all of the boundary.", "In r²SCAN the cleaved cell is spin-polarised."]}, "run_times": ["search for the boundary's low forms, on the learned potential NEP89 (in LAMMPS) and the learned potential PET-MAD, 2 runs: 367 to 381 s each on 16 vCPUs (Intel Xeon).", "r²SCAN relaxation of the bulk, in our DFT code (2 atoms): 20 s on 16 vCPUs (AMD EPYC).", "r²SCAN relaxation of one form of the boundary, with single points of it and of the perfect crystal, in our DFT code, 3 runs (82 to 84 atoms): 517 to 885 s each on 16 vCPUs (AMD EPYC, Intel Xeon).", "r²SCAN relaxation of one form of the boundary, with single points of it and of the perfect crystal, in our DFT code (156 atoms): 1,236 s on 32 vCPUs (Intel Xeon).", "r²SCAN single points of the bicrystal and the perfect crystal, in our DFT code, 3 runs (82 to 84 atoms): 76 to 157 s each on one H100.", "search for the weakest cut, on the learned potential PET-MAD (84 atoms): 71 s on 16 vCPUs (AMD EPYC).", "r²SCAN relaxation and single point of the cleaved cell, in our DFT code, 4 runs (46 to 84 atoms): 54 to 193 s each on one H100.", "PBEsol relaxation of the bulk, in our DFT code (2 atoms): 17 s on 16 vCPUs (AMD EPYC).", "PBEsol single points of the bicrystal and the perfect crystal, in our DFT code (84 atoms): 40 s on one H100.", "PBEsol single point of the cleaved cell, in our DFT code (84 atoms): 40 s on one H100.", "RPBE relaxation of the bulk, in our DFT code (2 atoms): 18 s on 16 vCPUs (AMD EPYC).", "RPBE single points of the bicrystal and the perfect crystal, in our DFT code (84 atoms): 42 s on one H100.", "RPBE single point of the cleaved cell, in our DFT code (84 atoms): 46 s on one H100.", "search for the perfect crystal's weakest flat cut, on the learned potential PET-MAD (46 atoms): 43 s on 8 vCPUs (AMD EPYC)."]}